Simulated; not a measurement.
{"material": "I-42m Ag₂BaGeS₄(001) on Pm-3m Ca₃PN(110)", "family": "junctions of semiconductors and insulators", "design": {"substrate": "Ca3PN", "film": "Ag2BaGeS4", "fit": 1}, "method": "One abrupt interface between two stoichiometric slabs in vacuum, at 0 K, with the film strained to the substrate. Indices are on the axes of each space group's standard setting. Each crystal was relaxed beforehand in r²SCAN+rVV10 in VASP. The learned potential PET-MAD ranked its faces and endings, and with D3 chose the arrangement, and but for magnetic metals and some other magnets set the film's thinning and inner displacements and each slab's far face, which DFT holds as they are. r²SCAN+rVV10 in our DFT code (PAW, 480 eV, dipole correction) relaxed up to 6 Å on each side of the interface, and the same atoms of each slab alone, for up to three pairs of endings. The values are those of the pair with the highest work of separation less the cost of its two cuts, which is the potential's less what the bare slabs gain in DFT. Band edges are those of the unstrained bulk crystals in HSE06, plus any spin–orbit shift from r²SCAN in VASP, lined up by the atoms' potentials in each slab's middle, and followed to the interface along any field there.", "check_against_measurements": {"summary": "The valence offsets were compared with published measurements on 103 pairs, whatever face was measured, and the conduction offsets on 40, many of them derived from measured gaps. They were 0.91 and 0.93 eV off (root mean square). Half of the valence offsets were within 0.38 eV, but 19 missed by over 1 eV, and the worst by 3.9 eV. Sorted afterwards, those with a face that is said to be made neutral by a partly filled plane, or with a warning of a field, did no better than predicting no change, and those with a gap of over 6 eV were about 1.2 eV off. The work and the dipole are unchecked. About a fifth of the library was added after this comparison: most of its magnets, ordered alloys and semimetals, every crystal of over 24 atoms, and those with Pr, Nd or a noble gas.", "properties": {"valence offset": {"bar": "missed, with a mean error in a change of 0.92 eV, against a bar of 0.35 and 1.76 for predicting no change", "least_change_taken_as_resolved": "0.95 eV"}, "conduction offset": {"bar": "missed, with a mean error in a change of 0.70 eV, against a bar of 0.35 and 1.42 for predicting no change", "least_change_taken_as_resolved": "0.95 eV"}}}, "known_limit": "Our DFT code often warns that a k-mesh, which is shifted off Γ, lacks the crystal's symmetry. For 107 bulk crystals with that warning, the HSE06 gaps were within 0.1 eV of VASP's. Its effect on the slabs is untested.", "warnings": ["Nothing tests how far the two crystals would react in time, or whether this interface could be grown. Other faces, endings or oxygen contents can give very different values."], "caution": "Some of these results are doubtful; see the notes after them.", "substrate": {"formula": "Ca3PN", "space_group": "Pm-3m", "lattice_lengths_A": [4.697, 4.697, 4.697], "face": "(110)", "cells_in_the_ending": 1, "outer_planes_before_relaxing": "Ca, CaPN at 1.7 Å (the cut goes through a plane of Ca₂, and leaves it partly filled, with Ca)", "on_the_relaxed_bare_face": "each element's outermost atom lies at a depth of 0.0 Å for Ca, 1.0 Å for N and 1.3 Å for P", "hse06_gap_eV": 1.62, "r2scan_rvv10_gap_without_spin_orbit_coupling_eV": 1.11, "spin_orbit_coupling_included": false, "bare_ionisation_energy_eV": 2.19, "bare_electron_affinity_eV": 0.57}, "film": {"formula": "Ag2BaGeS4", "space_group": "I-42m", "lattice_lengths_A": [6.813, 6.813, 8.001], "face": "(001)", "cells_in_the_ending": 1, "outer_planes_before_relaxing": "Ag, S₂ at 0.7 Å, BaGe at 2.0 Å (the cut goes through a plane of Ag₂, and leaves it partly filled, with Ag)", "on_the_relaxed_bare_face": "each element's outermost atom lies at a depth of 0.0 Å for S, 0.1 Å for Ag, 1.2 Å for Ge and 1.4 Å for Ba", "note": "The lattice lengths are the unstrained crystal's, and the bare levels the strained film's.", "hse06_gap_eV": 1.63, "r2scan_rvv10_gap_without_spin_orbit_coupling_eV": 0.98, "spin_orbit_coupling_included": true, "bare_ionisation_energy_eV": 5.38, "bare_electron_affinity_eV": 3.75}, "fit": "2 cells of Ag₂BaGeS₄(001) on 3 of Ca₃PN(110), with [100] along [1-10], in 93.6 Å² and 201 atoms; the film is strained by +3.4% and −2.5% in the plane and −0.4% along its normal", "values": {"valence_offset_eV": -1.46, "conduction_offset_eV": -1.45, "work_of_separation_J_per_m2": 0.96, "shortest_distance_across_A": 2.12, "interface_dipole_eV": 1.73, "alignment": "staggered (type II), with the lower conduction edge in Ag₂BaGeS₄ and the higher valence edge in Ca₃PN"}, "standard_errors": {"valence_offset_eV": 0.2, "conduction_offset_eV": 0.2, "interface_dipole_eV": 0.2}, "definitions": {"valence_offset_eV": "The film's valence edge less the substrate's.", "conduction_offset_eV": "The film's conduction edge less the substrate's.", "work_of_separation_J_per_m2": "The energy to part the interface into two relaxed slabs, with the film still strained.", "shortest_distance_across_A": "The shortest distance between an atom of the substrate and one of the film.", "interface_dipole_eV": "How far joining raises the film's levels against the substrate's, from where a common vacuum level puts them.", "standard_errors": "Rough allowances for tied endings, a field in a slab, charge in r²SCAN's bands or a semimetal's gap on the k-mesh. They aren't statistical, and leave out the method's own error."}, "search": ["the learned potential PET-MAD, with D3's dispersion, relaxed 32 placings, and has a work of separation of 1.09 J/m² for this one", "Ca₃PN ends, before relaxing and in one cell of its face, in Ca, CaPN at 1.7 Å (the cut goes through a plane of Ca₂, and leaves it partly filled, with Ca)", "Ag₂BaGeS₄ ends, before relaxing and in one cell of its face, in Ag, S₂ at 0.7 Å, BaGe at 2.0 Å (the cut goes through a plane of Ag₂, and leaves it partly filled, with Ag)"], "other_endings": [], "bonding": "shortest distance across 2.12 Å (Ag–N, the film's atom first); contacts within 1.17 times their covalent radii and 0.7 Å of both atoms' shortest: Ag–N 2.1 per nm² at 2.12–2.18 Å, Ag–P 1.1 per nm² at 2.45 Å, S–Ca 6.4 per nm² at 2.77–3.11 Å", "structure": {"cell_A": [[0.0, 6.643, 0.0], [-14.092, 0.0, 0.0], [0.0, 0.0, 60.48]], "symbols": "Ca Ca P N Ca Ca Ca P N Ca Ca Ca P N Ca Ca Ca P N Ca Ca Ca P N Ca Ca Ca P N Ca Ca Ca P N Ca Ca Ca P N Ca Ca Ca P N Ca Ca Ca P N Ca Ca Ca P N Ca Ca Ca P N Ca Ca Ca P N Ca Ca Ca P N Ca Ca Ca P N Ca Ca Ca P N Ca Ca Ca P N Ca Ca Ca P N Ca Ca Ca P N Ca Ca Ca P N Ca Ca Ca P N Ca Ag S S Ba Ge S S Ag Ag S S Ba Ge S S Ag Ag S S Ba Ge S S Ag Ag S S Ba Ge S S Ag Ag S S Ba Ge S S Ag Ag S S Ba Ge S S Ag Ag S S Ba Ge S S Ag Ag S S Ba Ge S S Ag Ag S S Ba Ge S S Ag Ag S S Ba Ge S S Ag Ag S S Ba Ge S S Ag Ag S S Ba Ge S S Ag", "substrate_atoms": 105, "positions_from_the_learned_potential_A": [[-7.05, 5.43, 6.8], [-9.4, 3.08, 7.84], [-9.4, 6.52, 8.15], [-7.05, 3.47, 7.86], [-7.05, 1.42, 9.32], [-7.05, 4.7, 9.83], [-9.4, 0.04, 11.23], [-9.4, 3.27, 11.29], [-7.05, 6.62, 11.22], [-7.05, 4.98, 12.87], [-7.05, 1.66, 12.87], [-9.39, 3.32, 14.53], [-9.39, 0.0, 14.53], [-7.05, 3.32, 14.53], [-7.05, 1.66, 16.19], [-7.05, 4.98, 16.19], [-9.39, 0.0, 17.85], [-9.39, 3.32, 17.85], [-7.05, 0.0, 17.85], [-7.05, 4.98, 19.51], [-7.05, 1.66, 19.51], [-9.39, 3.32, 21.18], [-9.39, 0.0, 21.18], [-7.05, 3.32, 21.18], [-7.05, 1.66, 22.84], [-7.05, 4.98, 22.84], [-9.41, 6.55, 24.65], [-9.3, 3.27, 24.26], [-7.01, 6.59, 24.48], [-6.42, 4.74, 25.92], [-6.93, 1.5, 26.22], [-9.39, 3.83, 27.09], [-9.3, 6.62, 27.75], [-6.98, 3.42, 27.77], [-6.85, 5.33, 28.95], [-2.35, 5.43, 6.8], [-4.7, 3.08, 7.84], [-4.7, 6.52, 8.15], [-2.35, 3.47, 7.86], [-2.35, 1.42, 9.32], [-2.35, 4.7, 9.83], [-4.7, 0.04, 11.23], [-4.7, 3.27, 11.29], [-2.35, 6.62, 11.22], [-2.35, 4.98, 12.87], [-2.35, 1.66, 12.87], [-4.7, 3.32, 14.53], [-4.7, 0.0, 14.53], [-2.35, 3.32, 14.53], [-2.35, 1.66, 16.19], [-2.35, 4.98, 16.19], [-4.7, 0.0, 17.85], [-4.7, 3.32, 17.85], [-2.35, 0.0, 17.85], [-2.35, 4.98, 19.51], [-2.35, 1.66, 19.51], [-4.7, 3.32, 21.18], [-4.7, 0.0, 21.18], [-2.35, 3.32, 21.18], [-2.35, 1.66, 22.84], [-2.35, 4.98, 22.84], [-4.65, 0.17, 24.34], [-4.62, 3.25, 24.23], [-2.34, 0.0, 24.49], [-2.38, 4.83, 26.08], [-2.37, 1.61, 26.32], [-4.59, 2.64, 28.62], [-4.71, 6.63, 27.36], [-2.51, 3.47, 27.98], [-2.81, 5.53, 29.12], [-11.75, 5.43, 6.8], [-0.0, 3.08, 7.84], [-0.01, 6.52, 8.15], [-11.75, 3.47, 7.86], [-11.74, 1.42, 9.32], [-11.74, 4.7, 9.83], [-0.0, 0.04, 11.23], [-0.01, 3.27, 11.29], [-11.75, 6.62, 11.22], [-11.74, 4.98, 12.87], [-11.74, 1.66, 12.87], [0.0, 3.32, 14.53], [0.0, 0.0, 14.53], [-11.74, 3.32, 14.53], [-11.74, 1.66, 16.19], [-11.74, 4.98, 16.19], [0.0, 0.0, 17.85], [0.0, 3.32, 17.85], [-11.74, 0.0, 17.85], [-11.74, 4.98, 19.51], [-11.74, 1.66, 19.51], [0.0, 3.32, 21.18], [0.0, 0.0, 21.18], [-11.74, 3.32, 21.18], [-11.74, 1.66, 22.84], [-11.74, 4.98, 22.84], [-0.05, 0.22, 24.36], [-0.09, 3.27, 24.25], [-11.82, 6.6, 24.6], [-12.57, 4.81, 26.09], [-11.9, 1.52, 26.46], [-0.64, 2.69, 29.0], [-0.16, 0.0, 27.77], [-11.63, 3.59, 27.72], [-11.79, 5.45, 29.2], [-11.4, 6.24, 53.55], [-9.35, 5.03, 53.68], [-13.46, 0.81, 53.68], [-11.4, 2.92, 52.24], [-0.83, 6.24, 52.52], [-13.65, 4.94, 51.2], [-9.14, 0.89, 51.19], [-0.83, 2.92, 50.51], [-11.4, 6.23, 50.41], [-12.71, 1.62, 49.63], [-10.09, 4.2, 49.63], [-0.83, 6.23, 48.4], [-11.4, 2.91, 48.4], [-10.07, 1.64, 47.15], [-12.72, 4.18, 47.14], [-11.4, 6.23, 46.48], [-0.83, 2.91, 46.33], [-9.19, 4.96, 45.66], [-13.6, 0.86, 45.66], [-11.4, 2.91, 44.41], [-0.83, 6.23, 44.41], [-13.6, 4.96, 43.16], [-9.2, 0.86, 43.16], [-0.83, 2.91, 42.49], [-11.4, 6.23, 42.35], [-12.72, 1.64, 41.68], [-10.08, 4.18, 41.68], [-0.83, 6.23, 40.43], [-11.4, 2.91, 40.43], [-10.07, 1.64, 39.18], [-12.72, 4.18, 39.17], [-11.4, 6.23, 38.51], [-0.83, 2.91, 38.36], [-9.19, 4.96, 37.69], [-13.6, 0.86, 37.69], [-11.4, 2.91, 36.44], [-0.83, 6.23, 36.44], [-13.57, 4.95, 35.22], [-9.18, 0.88, 35.17], [-0.9, 2.93, 34.71], [-11.33, 6.12, 34.31], [-12.78, 1.6, 33.91], [-10.15, 4.07, 33.33], [-0.77, 6.28, 32.66], [-11.68, 2.73, 32.36], [-10.61, 1.1, 31.24], [-13.17, 3.95, 31.21], [-10.95, 2.35, 29.24], [-4.36, 6.24, 53.55], [-2.3, 5.03, 53.68], [-6.41, 0.81, 53.68], [-4.35, 2.92, 52.24], [-7.88, 6.24, 52.52], [-6.61, 4.94, 51.2], [-2.1, 0.89, 51.19], [-7.87, 2.92, 50.51], [-4.35, 6.23, 50.41], [-5.66, 1.62, 49.63], [-3.04, 4.2, 49.63], [-7.87, 6.23, 48.4], [-4.35, 2.91, 48.4], [-3.03, 1.64, 47.15], [-5.67, 4.18, 47.14], [-4.35, 6.23, 46.48], [-7.88, 2.91, 46.33], [-2.15, 4.96, 45.66], [-6.55, 0.86, 45.66], [-4.35, 2.91, 44.41], [-7.88, 6.23, 44.41], [-6.55, 4.96, 43.16], [-2.15, 0.86, 43.16], [-7.87, 2.91, 42.49], [-4.35, 6.23, 42.35], [-5.67, 1.64, 41.68], [-3.03, 4.18, 41.68], [-7.87, 6.23, 40.43], [-4.35, 2.91, 40.43], [-3.03, 1.64, 39.18], [-5.67, 4.18, 39.17], [-4.35, 6.23, 38.51], [-7.88, 2.91, 38.36], [-2.15, 4.96, 37.69], [-6.55, 0.86, 37.69], [-4.35, 2.91, 36.44], [-7.88, 6.23, 36.44], [-6.58, 4.97, 35.11], [-2.22, 0.82, 35.2], [-7.89, 2.93, 34.39], [-4.39, 6.25, 34.21], [-5.64, 1.71, 33.31], [-2.97, 4.14, 33.61], [-7.96, 6.32, 32.62], [-4.09, 2.87, 32.17], [-2.79, 1.52, 30.94], [-5.04, 4.44, 30.85], [-8.08, 1.82, 28.84]], "relaxed_positions_A": [[-7.05, 5.43, 6.8], [-9.4, 3.08, 7.84], [-9.4, 6.52, 8.15], [-7.05, 3.47, 7.86], [-7.05, 1.42, 9.32], [-7.05, 4.7, 9.83], [-9.4, 0.04, 11.23], [-9.4, 3.27, 11.29], [-7.05, 6.62, 11.22], [-7.05, 4.98, 12.87], [-7.05, 1.66, 12.87], [-9.39, 3.32, 14.53], [-9.39, 0.0, 14.53], [-7.05, 3.32, 14.53], [-7.05, 1.66, 16.19], [-7.05, 4.98, 16.19], [-9.39, 0.0, 17.85], [-9.39, 3.32, 17.85], [-7.05, 0.0, 17.85], [-7.05, 4.98, 19.51], [-7.05, 1.66, 19.51], [-9.39, 3.32, 21.18], [-9.39, 0.0, 21.18], [-7.05, 3.32, 21.18], [-7.05, 1.66, 22.84], [-7.05, 4.98, 22.84], [-9.4, 6.56, 24.65], [-9.32, 3.26, 24.35], [-7.01, 6.58, 24.52], [-6.42, 4.74, 25.93], [-6.87, 1.52, 26.21], [-9.4, 3.82, 27.17], [-9.31, 6.6, 27.99], [-6.96, 3.43, 27.8], [-6.8, 5.34, 28.96], [-2.35, 5.43, 6.8], [-4.7, 3.08, 7.84], [-4.7, 6.52, 8.15], [-2.35, 3.47, 7.86], [-2.35, 1.42, 9.32], [-2.35, 4.7, 9.83], [-4.7, 0.04, 11.23], [-4.7, 3.27, 11.29], [-2.35, 6.62, 11.22], [-2.35, 4.98, 12.87], [-2.35, 1.66, 12.87], [-4.7, 3.32, 14.53], [-4.7, 0.0, 14.53], [-2.35, 3.32, 14.53], [-2.35, 1.66, 16.19], [-2.35, 4.98, 16.19], [-4.7, 0.0, 17.85], [-4.7, 3.32, 17.85], [-2.35, 0.0, 17.85], [-2.35, 4.98, 19.51], [-2.35, 1.66, 19.51], [-4.7, 3.32, 21.18], [-4.7, 0.0, 21.18], [-2.35, 3.32, 21.18], [-2.35, 1.66, 22.84], [-2.35, 4.98, 22.84], [-4.64, 0.16, 24.34], [-4.62, 3.24, 24.28], [-2.33, -0.01, 24.52], [-2.41, 4.79, 26.06], [-2.34, 1.56, 26.34], [-4.54, 2.64, 28.64], [-4.69, 6.61, 27.4], [-2.45, 3.47, 28.0], [-2.75, 5.49, 29.11], [-11.75, 5.43, 6.8], [-0.0, 3.08, 7.84], [-0.01, 6.52, 8.15], [-11.75, 3.47, 7.86], [-11.74, 1.42, 9.32], [-11.74, 4.7, 9.83], [-0.0, 0.04, 11.23], [-0.01, 3.27, 11.29], [-11.75, 6.62, 11.22], [-11.74, 4.98, 12.87], [-11.74, 1.66, 12.87], [0.0, 3.32, 14.53], [0.0, 0.0, 14.53], [-11.74, 3.32, 14.53], [-11.74, 1.66, 16.19], [-11.74, 4.98, 16.19], [0.0, 0.0, 17.85], [0.0, 3.32, 17.85], [-11.74, 0.0, 17.85], [-11.74, 4.98, 19.51], [-11.74, 1.66, 19.51], [0.0, 3.32, 21.18], [0.0, 0.0, 21.18], [-11.74, 3.32, 21.18], [-11.74, 1.66, 22.84], [-11.74, 4.98, 22.84], [-0.05, 0.19, 24.29], [-0.08, 3.23, 24.32], [-11.82, 6.6, 24.63], [-12.54, 4.83, 26.1], [-11.94, 1.54, 26.4], [-0.41, 2.82, 28.8], [-0.12, -0.01, 27.87], [-11.7, 3.57, 27.79], [-11.8, 5.42, 29.24], [-11.42, 6.29, 53.53], [-9.37, 5.08, 53.66], [-13.48, 0.85, 53.66], [-11.42, 2.96, 52.22], [-0.85, 6.28, 52.5], [-13.68, 4.99, 51.18], [-9.16, 0.94, 51.17], [-0.85, 2.96, 50.49], [-11.42, 6.28, 50.39], [-12.73, 1.67, 49.6], [-10.11, 4.25, 49.6], [-0.85, 6.28, 48.38], [-11.42, 2.96, 48.38], [-10.1, 1.69, 47.13], [-12.74, 4.23, 47.12], [-11.42, 6.28, 46.46], [-0.85, 2.95, 46.31], [-9.22, 5.01, 45.64], [-13.62, 0.9, 45.64], [-11.42, 2.96, 44.39], [-0.85, 6.28, 44.39], [-13.62, 5.01, 43.14], [-9.22, 0.9, 43.14], [-0.85, 2.96, 42.47], [-11.42, 6.28, 42.32], [-12.74, 1.69, 41.66], [-10.1, 4.22, 41.66], [-0.85, 6.28, 40.41], [-11.42, 2.96, 40.41], [-10.1, 1.69, 39.16], [-12.74, 4.23, 39.15], [-11.42, 6.28, 38.48], [-0.85, 2.95, 38.34], [-9.22, 5.01, 37.67], [-13.62, 0.9, 37.67], [-11.42, 2.96, 36.42], [-0.85, 6.28, 36.42], [-13.61, 4.99, 35.22], [-9.21, 0.91, 35.16], [-0.92, 2.96, 34.78], [-11.37, 6.17, 34.19], [-12.82, 1.63, 33.99], [-10.18, 4.09, 33.42], [-0.77, 6.36, 32.6], [-11.72, 2.75, 32.42], [-10.67, 1.13, 31.34], [-13.2, 3.97, 31.28], [-10.9, 2.21, 29.2], [-4.38, 6.29, 53.53], [-2.32, 5.08, 53.66], [-6.43, 0.85, 53.66], [-4.37, 2.96, 52.22], [-7.9, 6.28, 52.5], [-6.63, 4.99, 51.18], [-2.12, 0.94, 51.17], [-7.9, 2.96, 50.49], [-4.37, 6.28, 50.39], [-5.69, 1.67, 49.6], [-3.06, 4.25, 49.6], [-7.9, 6.28, 48.38], [-4.37, 2.96, 48.38], [-3.05, 1.69, 47.13], [-5.69, 4.23, 47.12], [-4.37, 6.28, 46.46], [-7.9, 2.95, 46.31], [-2.17, 5.01, 45.64], [-6.57, 0.9, 45.64], [-4.37, 2.96, 44.39], [-7.9, 6.28, 44.39], [-6.57, 5.01, 43.14], [-2.17, 0.9, 43.14], [-7.89, 2.96, 42.47], [-4.37, 6.28, 42.32], [-5.69, 1.69, 41.66], [-3.05, 4.22, 41.66], [-7.9, 6.28, 40.41], [-4.37, 2.96, 40.41], [-3.05, 1.69, 39.16], [-5.69, 4.23, 39.15], [-4.37, 6.28, 38.48], [-7.9, 2.95, 38.34], [-2.17, 5.01, 37.67], [-6.57, 0.9, 37.67], [-4.37, 2.96, 36.42], [-7.9, 6.28, 36.42], [-6.61, 5.02, 35.1], [-2.24, 0.86, 35.2], [-7.91, 2.97, 34.53], [-4.42, 6.27, 34.02], [-5.66, 1.76, 33.42], [-3.0, 4.19, 33.69], [-8.01, 6.39, 32.52], [-4.13, 2.92, 32.23], [-2.86, 1.57, 31.03], [-5.05, 4.49, 30.93], [-7.98, 1.82, 28.86]], "largest_force_eV_per_A": 0.063}, "notes_on_the_results": {"warnings": ["Ca₃PN's bare levels, and so the dipole, are those of its partly filled plane, and may be far from a real surface's. So may the line-up, where the crystals hardly bond.", "Ag₂BaGeS₄'s bare levels, and so the dipole, are those of its partly filled plane, and may be far from a real surface's. So may the line-up, where the crystals hardly bond.", "In r²SCAN's narrower gaps the two crystals' bands overlap, so charge that passes between them may make the offsets too small.", "The joined cell has rearranged, moving an atom of Ag in Ag₂BaGeS₄ by 4.3 Å, and another search could end elsewhere.", "The crystals have begun to react or mix, and the values include that. These atoms have lost at least half of their shortest bonds to their own crystal, and are bonded to the other: 1 Ca of Ca₃PN (from N to S) and 2 Ag of Ag₂BaGeS₄ (from S to N)."]}, "run_times": ["structure search with the learned potential PET-MAD and D3 (201 atoms): 413 s on 16 vCPUs (AMD EPYC).", "r²SCAN+rVV10 potentials and edges of a bulk crystal in our DFT code, 2 runs (5 to 8 atoms): 4 to 5 s each on 16 vCPUs (AMD EPYC).", "HSE06 band edges of a bulk crystal in our DFT code, 2 runs (5 to 8 atoms): 7 to 12 s each on 16 vCPUs (AMD EPYC).", "r²SCAN+rVV10 relaxation of a slab in our DFT code, 3 runs (96 to 201 atoms): 91 to 2,967 s each on 16 vCPUs (Intel Xeon).", "r²SCAN+rVV10 single point of a slab in our DFT code, 3 runs (96 to 201 atoms): 116 to 793 s each on 16 vCPUs (Intel Xeon)."]}